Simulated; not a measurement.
{"formula": "Sr2Te3O8", "space_group": "C2/c", "property": "phonon spectrum", "method": {"name": "harmonic phonons by finite displacements in r²SCAN", "program": "The DFT code for the forces and phonopy 4.13 for the interpolation, with our own scripts for the force constants and sums", "known_error": "In our tests of r²SCAN on insulators without moments, the highest optical frequency at Γ, without any longitudinal shift, was typically 1.3% from the measured one (91 crystals) and the entropy at 298 K 1.2% (62), with nine in ten within about 6 and 4%, but one soft polar mode was 30% too low."}, "notes": ["The force constants are from frozen waves at 6 distinct wavevectors, on a superlattice that is at least 12 Å across. 2 further waves were calculated apart, and the interpolation doesn't use them.", "The LO–TO splitting is from Born charges and ε∞ found by perturbation theory with r²SCAN.", "The optical frequencies at Γ are without the shift of the longitudinal modes.", "The sums over the modes are given whether or not the crystal survives to each temperature, and leave out anharmonicity and thermal expansion.", "An instability between the calculated wavevectors could be missed, as could a weak one to a uniform strain.", "The Debye temperature is that of a Debye spectrum with the same mean frequency, and can lie far from the usual one, which rests on the sound waves.", "Wavevectors q are in the reciprocal axes of the conventional cell.", "The values leave out spin–orbit coupling.", "The remaining notes are on the crystal's structure and ground state.", "The gap in r²SCAN is typically 20 to 30% too narrow, by our tests."], "caution": "Some of these results are doubtful; see the notes after them.", "values": {"has_imaginary_modes": null, "highest_frequency_cm-1": 789, "optical_frequencies_at_gamma_cm-1": [19, 26, 34, 42, 58, 63, 71, 73, 73, 87, 91, 93, 96, 100, 100, 107, 111, 116, 125, 129, 131, 136, 144, 150, 151, 160, 162, 170, 170, 176, 183, 193, 193, 197, 211, 218, 227, 236, 254, 288, 290, 300, 303, 319, 323, 325, 330, 344, 346, 350, 353, 399, 401, 406, 416, 472, 474, 476, 477, 561, 588, 625, 629, 700, 701, 706, 721, 728, 734, 762, 764, 768, 769, 770, 780], "highest_longitudinal_frequency_at_gamma_cm-1": 789, "frequencies_at_zone_boundary_cm-1": {"q = (1, 0, 0)": [8, 18, 22, 38, 42, 47, 54, 56, 74, 75, 83, 87, 88, 93, 96, 98, 102, 107, 112, 116, 117, 123, 137, 139, 143, 144, 150, 152, 153, 154, 154, 162, 170, 175, 185, 193, 206, 210, 219, 226, 230, 258, 295, 297, 298, 308, 323, 327, 328, 339, 341, 347, 374, 375, 407, 407, 414, 421, 473, 478, 478, 484, 556, 590, 632, 648, 699, 704, 712, 720, 721, 739, 759, 768, 769, 772, 775, 781], "q = (0, 0, 1/2)": [13, 13, 19, 19, 31, 31, 51, 51, 61, 61, 84, 84, 88, 88, 91, 91, 99, 99, 111, 111, 116, 116, 129, 129, 145, 145, 153, 153, 163, 163, 167, 167, 185, 185, 193, 193, 204, 204, 225, 225, 257, 257, 289, 289, 302, 302, 322, 322, 337, 337, 349, 349, 352, 352, 400, 400, 417, 417, 473, 473, 477, 477, 587, 587, 628, 628, 703, 703, 716, 716, 742, 742, 767, 767, 770, 770, 780, 780], "q = (1/2, 1/2, 1/2)": [14, 24, 25, 37, 54, 55, 66, 72, 73, 80, 80, 81, 84, 86, 92, 93, 99, 108, 109, 115, 116, 124, 127, 133, 138, 140, 143, 146, 153, 170, 171, 176, 177, 180, 183, 186, 205, 208, 228, 232, 234, 260, 294, 298, 304, 305, 324, 328, 331, 332, 339, 340, 353, 353, 405, 406, 410, 411, 475, 475, 479, 484, 563, 586, 629, 642, 695, 696, 716, 729, 732, 738, 762, 763, 770, 774, 775, 781], "q = (1, 0, 1/2)": [14, 14, 32, 32, 45, 45, 60, 60, 70, 70, 86, 86, 92, 92, 98, 98, 103, 103, 108, 108, 122, 122, 136, 136, 146, 146, 152, 152, 154, 154, 165, 165, 172, 172, 184, 184, 208, 208, 226, 226, 239, 239, 292, 292, 306, 306, 323, 323, 334, 334, 344, 344, 374, 374, 407, 407, 418, 418, 476, 476, 480, 480, 568, 568, 645, 645, 705, 705, 713, 713, 730, 730, 762, 762, 770, 770, 780, 780], "q = (1/2, 1/2, 0)": [18, 20, 28, 33, 54, 55, 65, 67, 76, 76, 77, 82, 85, 88, 96, 100, 102, 107, 110, 112, 116, 122, 132, 133, 135, 137, 141, 147, 159, 160, 170, 173, 180, 183, 184, 186, 204, 210, 232, 234, 239, 252, 295, 300, 301, 307, 324, 325, 331, 331, 342, 343, 350, 353, 404, 405, 411, 411, 474, 475, 480, 483, 572, 575, 631, 641, 695, 695, 720, 723, 734, 739, 761, 765, 769, 773, 778, 780]}, "dispersion_cm-1": {"(ζ, 0, 0)": {"ζ = 0": [0, 0, 0, 19, 26, 34, 43, 58, 65, 71, 73, 73, 87, 91, 93, 96, 99, 101, 111, 116, 117, 125, 130, 131, 136, 144, 151, 154, 160, 162, 170, 170, 176, 183, 193, 195, 197, 211, 227, 227, 254, 267, 288, 290, 300, 303, 319, 325, 329, 330, 344, 346, 353, 386, 399, 401, 409, 416, 474, 476, 477, 488, 588, 595, 625, 629, 700, 701, 706, 721, 734, 742, 764, 768, 769, 770, 777, 780], "ζ = 1/2*": [8, 12, 16, 35, 40, 41, 45, 60, 67, 73, 76, 77, 88, 92, 97, 99, 100, 104, 112, 113, 119, 122, 132, 134, 137, 146, 149, 155, 156, 159, 167, 168, 176, 176, 188, 193, 201, 210, 225, 228, 238, 261, 293, 295, 299, 305, 322, 324, 331, 334, 342, 343, 368, 380, 404, 404, 411, 419, 475, 476, 478, 486, 568, 592, 631, 640, 699, 703, 709, 721, 729, 741, 763, 766, 770, 770, 776, 781], "ζ = 1": [8, 18, 22, 38, 42, 47, 54, 56, 74, 75, 83, 87, 88, 93, 96, 98, 102, 107, 112, 116, 117, 123, 137, 139, 143, 144, 150, 152, 153, 154, 154, 162, 170, 175, 185, 193, 206, 210, 219, 226, 230, 258, 295, 297, 298, 308, 323, 327, 328, 339, 341, 347, 374, 375, 407, 407, 414, 421, 473, 478, 478, 484, 556, 590, 632, 648, 699, 704, 712, 720, 721, 739, 759, 768, 769, 772, 775, 781]}, "(0, ζ, 0)": {"ζ = 0": [0, 0, 0, 19, 26, 34, 42, 61, 63, 71, 73, 73, 87, 91, 93, 96, 99, 102, 107, 111, 116, 125, 129, 131, 138, 144, 150, 151, 161, 162, 170, 176, 181, 183, 193, 194, 197, 211, 218, 227, 236, 273, 288, 290, 300, 304, 319, 323, 325, 341, 344, 349, 350, 353, 399, 403, 406, 416, 472, 474, 477, 491, 561, 588, 629, 637, 700, 701, 706, 728, 734, 734, 762, 764, 769, 770, 780, 789], "ζ = 1/2*": [12, 25, 40, 41, 45, 54, 66, 66, 72, 73, 77, 81, 90, 92, 96, 97, 104, 104, 111, 113, 116, 117, 129, 132, 135, 140, 141, 150, 160, 164, 167, 177, 178, 179, 184, 186, 206, 212, 226, 232, 238, 261, 292, 299, 301, 308, 323, 325, 331, 334, 341, 342, 349, 354, 405, 407, 408, 410, 472, 476, 478, 486, 569, 579, 625, 646, 694, 696, 717, 728, 732, 739, 760, 765, 769, 773, 777, 780], "ζ = 1": [8, 18, 22, 38, 42, 47, 54, 56, 74, 75, 83, 87, 88, 93, 96, 98, 102, 107, 112, 116, 117, 123, 137, 139, 143, 144, 150, 152, 153, 154, 154, 162, 170, 175, 185, 193, 206, 210, 219, 226, 230, 258, 295, 297, 298, 308, 323, 327, 328, 339, 341, 347, 374, 375, 407, 407, 414, 421, 473, 478, 478, 484, 556, 590, 632, 648, 699, 704, 712, 720, 721, 739, 759, 768, 769, 772, 775, 781]}, "(0, 0, ζ)": {"ζ = 0": [0, 0, 0, 19, 26, 34, 43, 58, 63, 71, 73, 73, 87, 91, 93, 99, 100, 101, 108, 111, 116, 125, 131, 135, 136, 144, 150, 151, 160, 162, 170, 170, 183, 187, 193, 193, 197, 211, 222, 227, 254, 259, 288, 290, 300, 303, 319, 325, 330, 344, 346, 348, 352, 353, 399, 401, 416, 417, 472, 474, 476, 477, 587, 588, 625, 629, 700, 706, 713, 721, 734, 749, 764, 768, 769, 770, 780, 781], "ζ = 1/4*": [7, 8, 17, 21, 26, 32, 46, 57, 59, 66, 76, 81, 88, 90, 91, 97, 99, 100, 109, 113, 114, 122, 127, 133, 143, 144, 152, 152, 160, 163, 168, 170, 183, 186, 193, 193, 199, 209, 223, 227, 255, 258, 289, 289, 301, 303, 320, 324, 333, 341, 347, 350, 351, 353, 399, 401, 416, 417, 472, 474, 477, 477, 587, 587, 626, 629, 701, 706, 714, 719, 737, 747, 765, 767, 769, 770, 780, 781], "ζ = 1/2": [13, 13, 19, 19, 31, 31, 51, 51, 61, 61, 84, 84, 88, 88, 91, 91, 99, 99, 111, 111, 116, 116, 129, 129, 145, 145, 153, 153, 163, 163, 167, 167, 185, 185, 193, 193, 204, 204, 225, 225, 257, 257, 289, 289, 302, 302, 322, 322, 337, 337, 349, 349, 352, 352, 400, 400, 417, 417, 473, 473, 477, 477, 587, 587, 628, 628, 703, 703, 716, 716, 742, 742, 767, 767, 770, 770, 780, 780]}}, "density_of_states": {"bin_width_cm-1": 40, "percent_of_modes": [5, 9, 13, 10, 9, 6, 2, 5, 9, 1, 5, 4, 1, 0, 2, 2, 1, 4, 4, 8]}, "mean_frequency_cm-1": 308, "mean_frequency_by_element_cm-1": {"Sr": 140, "Te": 171, "O": 402}, "debye_temperature_of_the_mean_frequency_K": 592, "widest_gap_cm-1": 65, "branch_groups": [{"branches": 42, "range_cm-1": [0, 275], "kinetic_energy_percent": {"O": 37, "Te": 36, "Sr": 28}}, {"branches": 4, "range_cm-1": [288, 308], "kinetic_energy_percent": {"O": 87}}, {"branches": 8, "range_cm-1": [319, 391], "kinetic_energy_percent": {"O": 88}}, {"branches": 4, "range_cm-1": [399, 421], "kinetic_energy_percent": {"O": 93}}, {"branches": 4, "range_cm-1": [472, 491], "kinetic_energy_percent": {"O": 95}}, {"branches": 4, "range_cm-1": [556, 649], "kinetic_energy_percent": {"O": 92}}, {"branches": 6, "range_cm-1": [694, 749], "kinetic_energy_percent": {"O": 88, "Te": 12}}, {"branches": 6, "range_cm-1": [759, 789], "kinetic_energy_percent": {"O": 91}}], "zero_point_energy_meV_per_atom": 57.4, "vibrational_free_energy_meV_per_atom": {"50 K": 56, "100 K": 53, "200 K": 37, "298 K": 13, "600 K": -99, "1000 K": -303}, "vibrational_entropy_J_per_K_mol_atoms": {"50 K": 4.4, "100 K": 10.2, "200 K": 19.9, "298 K": 27.3, "600 K": 42.6, "1000 K": 54.8}, "isochoric_heat_capacity_J_per_K_mol_atoms": {"50 K": 5.9, "100 K": 11.1, "200 K": 16.9, "298 K": 19.9, "600 K": 23.3, "1000 K": 24.3}, "isochoric_specific_heat_at_298_K_J_per_g_K": 0.378, "mean_on_site_force_constant_N_per_m": {"Sr": 125, "Te": 488, "O": 203}, "rms_displacement_along_one_axis_at_298_K_Å": null, "rms_displacement_along_one_axis_at_0_K_Å": null, "rms_displacement_by_axis_at_298_K_Å": null}, "structure": {"cell": {"a": 14.113, "b": 6.149, "c": 13.058, "beta": 95.86}, "sites": [["Sr", "8f", 0.224, 0.1751, 0.3521], ["Te", "4e", 0, 0.8913, 0.25], ["Te", "8f", 0.1394, 0.1481, 0.0737], ["O", "8f", 0.0568, 0.076, 0.3501], ["O", "8f", 0.1241, 0.0874, 0.6687], ["O", "8f", 0.1951, 0.3312, 0.1753], ["O", "8f", 0.2454, 0.0065, 0.0302]], "relaxed_in": "r²SCAN", "starting_structure": "a guess, made by putting other elements into another crystal's structure, and relaxing or resizing it with learned potentials"}, "ground_state": {"method": "r²SCAN", "program": "dft", "energy_above_hull_meV_per_atom": 40, "magnetic_order": "none"}, "notes_on_the_results": {"notes": ["No mode is imaginary at the wavevectors that were calculated. Between them the interpolation dips to 13i cm⁻¹ in a few modes, which is probably its own error. Calculated directly at q = (1/4, 1/4, −1/4), where it gave 12i, the lowest mode is 18 cm⁻¹. At its other dips, calculated directly, the lowest mode is 12 cm⁻¹ at q = (1, 1/5, 0) and 9 cm⁻¹ at q = (2/3, 0, 1/6).", "The mode of 8 cm⁻¹ at the zone-boundary point q = (1, 0, 0) is within the calculation's noise of zero, and so might be imaginary.", "The zone's boundary is listed only where a wave doubles the cell. The softest mode there has 59% of its kinetic energy on Te, 21% on O and 20% on Sr. O moves furthest.", "The displacements are unsettled and may be far off, and the sums at 50 to 200 K are less sure than the rest, since they rest on the longest waves, which the interpolation makes too soft.", "The dispersion's lines are in the reciprocal axes of the conventional cell, and run from Γ up to the wave that doubles the primitive cell. A point with * is interpolated, which is least sure for the lowest branches, and can make a real mode imaginary. At ζ = 0 the longitudinal modes have their shift for that direction. Here the interpolation may well make the lowest modes too soft."]}, "run_times": {"this_property": ["r²SCAN single point, 4 runs (26 atoms): from 24 s to 27 s (both of those: 24 k-points) on 4 vCPUs (Intel Xeon), summing to 99 s.", "r²SCAN single point, 261 runs: from 8 s (26 atoms, 24 k-points) to 2.9 min (156 atoms, 5 k-points) on 16 vCPUs, summing to 2.7 h.", "r²SCAN DFPT permittivity and Born charges with their ground state (26 atoms, 24 k-points, further k-points of its own for the field's response): 41 s on 16 vCPUs (Intel Xeon).", "phonopy, phonon spectrum and thermal properties from given force constants (26 atoms): 12 s on 4 vCPUs (AMD EPYC).", "phonopy, phonon density of states from given force constants (26 atoms): 5 s on 4 vCPUs (AMD EPYC).", "phonopy, phonon dispersion from given force constants (26 atoms): 2 s on 4 vCPUs (AMD EPYC).", "Together these used 43 vCPU-hours."]}}